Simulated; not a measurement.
{"formula": "AgPdO3", "space_group": "Cmmm", "property": "magnetic ground state among collinear orders", "method": {"name": "r²SCAN", "program": "dft", "known_error": "On oxides and halides that come out as metals without a U in our tests, it told rightly whether a magnet has a net moment or is an antiferromagnet in 25 of 44, and gave moments to 32 of 38 that have no magnetic order. Its competing phases and elements may have used any of our builds. Put on one zero, their energies agreed within 0.13 meV per atom in nine of ten, but about one magnetic run in fifty ended in another state."}, "notes": ["The moments are spins alone, and a site's is that within a sphere whose radius is about 0.4 of its atom's shortest bond.", "A label such as Ag1 counts that element's sites, in the structure's order.", "Without a U, r²SCAN can turn an insulating oxide or halide with moments into a metal.", "r²SCAN can give a metal moments that are too large, or that the real one lacks, and can choose the wrong order."], "caution": "Some of these results are doubtful; see the notes after them.", "values": {"magnetic_order": "ferromagnetic", "kind_of_order_is_decided_in_this_method": false, "net_moment_μB_per_formula_unit": 0.32, "magnetisation_T": 0.063, "site_moments_μB": {"Ag1": 0.2, "O1": 0.15}, "spin_polarisation_at_fermi_level_percent": -18, "list_of_orders": [{"order": "parallel spins", "energy_meV_per_magnetic_atom": 0}, {"order": "spins opposed in all of the Ag1–Ag1 pairs at 6.36 Å", "energy_meV_per_magnetic_atom": 3.0}, {"order": "no moments", "energy_meV_per_magnetic_atom": 10.2}]}, "structure": {"cell": {"a": 7.269, "b": 10.447, "c": 3.099}, "sites": [["Ag", "2a", 0, 0, 0], ["Ag", "2b", 0.5, 0, 0], ["Pd", "4f", 0.25, 0.25, 0.5], ["O", "4j", 0, 0.165, 0.5], ["O", "8p", 0.2051, 0.3682, 0]], "relaxed_in": "r²SCAN", "starting_structure": "a guess, made by putting other elements into another crystal's structure, and relaxing or resizing it with learned potentials"}, "ground_state": {"method": "r²SCAN", "program": "dft", "energy_above_hull_meV_per_atom": 12}, "notes_on_the_results": {"notes": ["By their coarse meshes of k-points, the list's energies can be several meV off.", "The polarisation is averaged over about 0.1 eV, and is negative since it favours the minority spin.", "The magnetic order is undecided, since the lowest states are too close to rank with confidence. One of them has opposed spins and no net moment, and the values are for another.", "This is the lowest state found from 11 collinear starts. The list's distances and energies, per magnetic atom, are from rougher runs with fewer k-points, on the structure relaxed from parallel spins. With the full k-points, and relaxed only where that promised a gain, the best other state lies 1.4 meV per magnetic atom higher. The atoms that count as magnetic here are half of the Ag."]}}